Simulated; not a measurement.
{"series": "Single impacts of H at 12 eV on bare Si(100), with buckled dimers (p(2×2)), along the normal", "what_changes": "the aim", "about": "These values are gathered from the members' own records, and the series may have further members that aren't given here. A pair of members is compared in the methods that have both. The methods disagree on it if two put it in opposite orders, each by more than any stated margin, and it's otherwise too close to tell if one is within that margin. Signs are counted likewise. A percentage is null where the mean size is within the margin. Agreement between methods doesn't show that they're right.", "quantities": [{"quantity": "the greatest kinetic energy of any of the slab's atoms, in eV", "methods_and_checks": ["Each value is from one trajectory of a neutral atom into a slab at rest, by Born–Oppenheimer dynamics in VASP in the functional that is named. It hasn't been checked against measurements."], "members": [{"member": "a point 0.1 Å from the middle of the widest gap between the top atoms", "r²SCAN": 1.73}, {"member": "point 1 of an evenly scattered sequence", "note": "Its own record lists a doubt.", "r²SCAN": 0.33}]}, {"quantity": "the potential energy at the step with the greatest force on the projectile, in eV", "methods_and_checks": ["Single points in VASP on structures from one r²SCAN trajectory for each member, counted from the slab at rest and the projectile far away. All the methods share those structures, and what an impact leaves is partly chance, so their agreement doesn't make a jump between members a trend. No such energy has been checked against a measurement."], "members": [{"member": "a point 0.1 Å from the middle of the widest gap between the top atoms", "r²SCAN": 11.25, "r²SCAN+rVV10": 11.23, "PBEsol": 11.02, "RPBE": 11.39}, {"member": "point 1 of an evenly scattered sequence", "note": "Its own record lists a doubt.", "r²SCAN": 2.4, "r²SCAN+rVV10": 2.37, "PBEsol": 2.2, "RPBE": 2.56}], "agreement": {"margin": 0.2, "all methods": {"on_each_member's_sign": {"agree": 2, "disagree": 0}, "on_each_pair's_order": {"agree": 1, "disagree": 0}}, "r²SCAN+rVV10 against r²SCAN": {"on_each_member's_sign": {"agree": 2, "disagree": 0}, "on_each_pair's_order": {"agree": 1, "disagree": 0}, "mean_difference": -0.025, "mean_absolute_difference_as_percent_of_the_mean_size": 0.4, "mean_absolute_difference_in_changes_between_members_as_percent_of_their_mean_size": 0.1}, "PBEsol against r²SCAN": {"on_each_member's_sign": {"agree": 2, "disagree": 0}, "on_each_pair's_order": {"agree": 1, "disagree": 0}, "mean_difference": -0.215, "mean_absolute_difference_as_percent_of_the_mean_size": 3.2, "mean_absolute_difference_in_changes_between_members_as_percent_of_their_mean_size": 0.3}, "RPBE against r²SCAN": {"on_each_member's_sign": {"agree": 2, "disagree": 0}, "on_each_pair's_order": {"agree": 1, "disagree": 0}, "mean_difference": 0.15, "mean_absolute_difference_as_percent_of_the_mean_size": 2.2, "mean_absolute_difference_in_changes_between_members_as_percent_of_their_mean_size": 0.2}}}]}